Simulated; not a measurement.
{"formula": "SrTa4S8", "space_group": "P-1", "property": "plasma frequency and Fermi velocity", "method": {"name": "r²SCAN+rVV10", "program": "Our DFT code and BoltzTraP2 26.3.1", "known_error": "In our tests on 28 metals, its plasma frequencies missed the measured ones by 13% in the median and were mostly too high, most of all in the magnets Fe and FeSn, at 1.7 and 2.6 times the measured."}, "notes": ["BoltzTraP2 interpolated the bands from 580 irreducible k-points. The sums over the Fermi surface are at 300 K, without spin–orbit coupling. The plasma frequency is Drude's, unscreened. All electrons are taken to have one mean free path λ, which isn't calculated. Correlations that make electrons heavier are left out."], "values": {"plasma_frequency_eV": 2.35, "rms_fermi_velocity_1e5_m_per_s": 3.44, "resistivity_times_mean_free_path_1e-16_ohm_m2": 32.0, "lowest_plasma_frequency_eV": 0.36, "highest_plasma_frequency_eV": 3.22, "resistivity_times_mean_free_path_along_best_axis_1e-16_ohm_m2": 17.4, "resistivity_times_mean_free_path_along_worst_axis_1e-16_ohm_m2": null}, "structure": {"cell": {"a": 5.809, "b": 6.704, "c": 13.551, "alpha": 97.11, "beta": 94.37, "gamma": 90}, "sites": [["Sr", "2i", 0.1893, 0.249, 0.4963], ["Ta", "2i", 0.212, 0.8193, 0.7782], ["Ta", "2i", 0.2174, 0.3196, 0.778], ["Ta", "2i", 0.2896, 0.4279, 0.2226], ["Ta", "2i", 0.2893, 0.9334, 0.2225], ["S", "2i", 0.0263, 0.5379, 0.6601], ["S", "2i", 0.0265, 0.0421, 0.6602], ["S", "2i", 0.0653, 0.0987, 0.8901], ["S", "2i", 0.0649, 0.5963, 0.89], ["S", "2i", 0.4361, 0.1522, 0.1088], ["S", "2i", 0.4311, 0.6524, 0.1095], ["S", "2i", 0.4671, 0.7099, 0.3392], ["S", "2i", 0.4854, 0.2099, 0.3397]], "relaxed_in": "r²SCAN+rVV10", "starting_structure": "a guess, made by putting other elements into another crystal's structure, and relaxing or resizing it with learned potentials"}, "ground_state": {"method": "r²SCAN+rVV10", "program": "our DFT code", "energy_above_hull_meV_per_atom": 31, "magnetic_order": "none"}, "notes_on_the_results": {"notes": ["The plasma frequency is 3.22 eV along a, 2.46 along b and 0.36 normal to the ab plane, with a root mean square of 2.35. On their own k-mesh, these sums have 0.36 states per eV and atom at the Fermi level.", "The resistivity times λ is 17.4 × 10⁻¹⁶ Ω m² along a, 28.2 along b and 1100 normal to the ab plane, with a harmonic mean of 32.0. A product of over 999 isn't given as a value, since it is only rough, and the k-mesh's noise can make it far too low.", "The remaining notes are on the crystal's structure and ground state.", "An estimate puts this formula's other structure higher. It rests on a stored DFT result in ABINIT's r²SCAN, shifted by a fit to the scale of our DFT code's r²SCAN+rVV10. Only the shift depends on a structure that a learned potential relaxed."]}, "run_times": {"this_property": ["Our DFT code, r²SCAN+rVV10 single point with band energies, 5 runs (26 atoms, 96 k-points): from 47 s (bands at 74 k-points) to 1.7 min (bands at 320 k-points) on 16 vCPUs (AMD EPYC), summing to 6.4 min.", "BoltzTraP2, band interpolation and Boltzmann transport, 3 runs (26 atoms, 8 bands): from 2 s (202 irreducible k-points) to 4 s (580 irreducible k-points) on 4 vCPUs (AMD EPYC), summing to 9 s.", "Together these used 1.7 vCPU-hours."]}}